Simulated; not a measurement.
{"series": "Thermal ALD from TiBr4 and Si2H6", "what_changes": "the film or its face", "about": "These values are gathered from the members' own records, and the series may have further members that aren't given here. A pair of members is compared in the methods that have both. The methods disagree on it if two put it in opposite orders, each by more than any stated margin, and it's otherwise too close to tell if one is within that margin. Signs are counted likewise. A percentage is null where the mean size is within the margin. Agreement between methods doesn't show that they're right.", "quantities": [{"quantity": "the lowest temperature at which the film grows, limited or not, in K", "methods_and_checks": ["Our own mean-field simulations of thermal ALD on one face of the film, every 25 °C from 50 to 650 °C, with rate constants from plane-wave DFT: rev-vdW-DF2's structures and vibrations, and each functional's single points. The model has only the film's own surface and buries free carbon only where a quantity says so, so it can miss the decomposition that ends a real window. It assumes that by-products never return, so that an uphill cycle can run, that a dose of Si or B limits itself, and that just one layer of a compound film can react in a cycle, and mixes freely. It also assumes that H and a co-reactant's own species don't crowd the precursor's, though in DFT's layers they do. Many windows rest on that, so a note gives rev-vdW-DF2's value with shared crowding where it differs. Each cycle has its own list of steps, whose choice can change a carbon-bearing precursor's growth hundreds of times, and decide whether there is any. A full layer can jam, since a step's products need their whole size in it, which can give a false lack of growth. Growth can be very sensitive to those sizes: making one residue 7% smaller cut one cycle's a hundredfold, and giving fragments that differ only in H their own sizes, in place of one, moved some onsets by over 200 K, in several functionals alike. Growth counts as the film's where it's near its composition, the precursor doesn't go on depositing with its residues, and no one foreign solid stays favoured, with over one atom a nm² of its foreign elements on the face, through all the doses (in unlimited growth, the precursor's) of the last cycle, or of most of the last ones where they swing. One usually is after some dose, so a real film may be impure. Growth doesn't count as self-limited where a longer dose of the precursor, or of a co-reactant with Al or Zn, was found to raise the deposit steeply, to several layers. All four functionals put every checked deposition from a halide, a carbonyl or RuO4 too far uphill, by about half of its enthalpy's mean size, so a lack of growth, or etching, may be false even where they agree. This model missed our pass mark against published processes (70% of each outcome right, and temperatures within 50 K, better than guessing their median and 75% in order). So did an earlier version, whose cases guided its changes. It ran at its own doses, on flat faces, and is fitted to no case, but wasn't built blind to any. Growth counted, self-limited or not, at any temperature that the paper tried, unless one foreign solid stayed favoured. The figures are rev-vdW-DF2's. Its new cases are too few for a pass. Of 6 processes that grew the metal, it grew it in 3, but all of those are just old cases with one more dose. In 6 that grew an oxide or a nitride, it grew no metal, but nothing else either. For 7 precursors, its temperatures of decomposition were a mean 219 K from the published ones (42% of the absolute temperature; +162 K with its sign), or 120 K (23%; +40 K) if their carbon can become graphite, against 85 K for guessing their median. Many of the published ones are only upper bounds, and one is disputed. On the old cases, which are no test of the changes, it grew the metal in 19 of the 24 that did (RPBE in 4, and rev-vdW-DF2 in 2 if every adsorbate crowds every other), and wrongly in 3 of the 11 that didn't. It was off by 78 K (16%; +58 K) in 18 lowest reported temperatures of growth, against 47 K for guessing, and by 267 K (50%; +255 K) in 8 of decomposition, or 126 K (24%; +37 K) with graphite, against 86 K. Temperatures outside 50 to 650 °C count as those ends, and without graphite 9 of the 15 precursors didn't decompose below 650 °C. Most of the processes that grew the metal burn the ligands of Ru, Rh or Ir, and none confirms the model's growth from a chloride, or of a silicide or an aluminide. The model also missed our pass mark on published processes for Co, Cu, Ni, Pt, W and four nitrides, with no silicide or aluminide among them. They were listed beforehand, but the model was then changed after runs on closely related cycles, and a few weren't calculated. In rev-vdW-DF2 it grew the metal in 13 of 15 that did (7 if every adsorbate crowds every other, and 4 in RPBE), though two of those were only a Cu precursor's own decomposition. The count stayed at 13 until more of nitrogen's steps were added, which made it 14, but that came after these results had been seen, so the gain is no test. It grew the metal in just 2 of 12 more that had been set aside as poorer tests. It grew a conducting nitride in 2 of 10 that did, and only from 450 °C. Of 28 that gave an oxide, another nitride or nothing, it wrongly grew the conductor in 11 (4 with that crowding), and nothing in 14. With O₂ or O₃ as the only co-reactant, all 12 processes of Co, Cu, Ni and W really gave oxides, but it gave the metal in 7. It was off by a mean 122 K (23% of the absolute temperature; +89 K with its sign) in 11 lowest reported temperatures of growth, most of all on the nitrides, against 79 K for guessing their median. In 11 temperatures of decomposition, many only bounds and none on Cu or Ni, it was off by 264 K (51%; +264 K), or 135 K (26%; +84 K) with graphite, against 66 K. Those figures count as 650 °C the 2 that didn't grow below that, and the 7 that didn't decompose (1 with graphite)."], "members": [{"member": "C49-TiSi₂(021)", "note": "None up to 923 K in RPBE. With shared crowding, 623 K. ", "rev-vdW-DF2": 523.0, "r²SCAN+rVV10": 598.0, "optB88-vdW": 523.0}, {"member": "C54-TiSi₂(111)", "note": "None up to 923 K in r²SCAN+rVV10, optB88-vdW and RPBE. With shared crowding, none. Up to 400 °C the film is etched as TiBr3 in only some functionals (400 °C in r²SCAN+rVV10), so that may be their error. Near or below the simulated amounts of Si*, DFT's layers rebuild the face or react, so their saturation is unsure, and a real face may go on reacting.", "rev-vdW-DF2": 598.0}, {"member": "C54-TiSi₂(131)", "note": "None up to 923 K in r²SCAN+rVV10. With shared crowding, 723 K. Up to 400 °C the film is etched as TiBr3 in only some functionals (400 °C in RPBE), so that may be their error. Near or below the simulated amounts of Si*, DFT's layers rebuild the face or react, so their saturation is unsure, and a real face may go on reacting.", "rev-vdW-DF2": 673.0, "optB88-vdW": 698.0, "RPBE": 573.0}, {"member": "TiSi(210)", "note": "None up to 923 K in rev-vdW-DF2, r²SCAN+rVV10, optB88-vdW and RPBE. "}], "agreement": {"all methods but RPBE": {"on_each_member's_sign": {"agree": 2, "disagree": 0}, "on_each_pair's_order": {"agree": 1, "disagree": 0}}, "all methods": {"on_each_member's_sign": {"agree": 2, "disagree": 0}, "on_each_pair's_order": {"agree": 1, "disagree": 0}}, "optB88-vdW against rev-vdW-DF2": {"on_each_member's_sign": {"agree": 2, "disagree": 0}, "on_each_pair's_order": {"agree": 1, "disagree": 0}, "mean_difference": 12.5, "mean_absolute_difference_as_percent_of_the_mean_size": 2.1, "mean_absolute_difference_in_changes_between_members_as_percent_of_their_mean_size": 16.7}}}, {"quantity": "the width of the film's window of self-limited growth up to 400 °C, in K (25 for each temperature in it)", "methods_and_checks": ["Our own mean-field simulations of thermal ALD on one face of the film, every 25 °C from 50 to 650 °C, with rate constants from plane-wave DFT: rev-vdW-DF2's structures and vibrations, and each functional's single points. The model has only the film's own surface and buries free carbon only where a quantity says so, so it can miss the decomposition that ends a real window. It assumes that by-products never return, so that an uphill cycle can run, that a dose of Si or B limits itself, and that just one layer of a compound film can react in a cycle, and mixes freely. It also assumes that H and a co-reactant's own species don't crowd the precursor's, though in DFT's layers they do. Many windows rest on that, so a note gives rev-vdW-DF2's value with shared crowding where it differs. Each cycle has its own list of steps, whose choice can change a carbon-bearing precursor's growth hundreds of times, and decide whether there is any. A full layer can jam, since a step's products need their whole size in it, which can give a false lack of growth. Growth can be very sensitive to those sizes: making one residue 7% smaller cut one cycle's a hundredfold, and giving fragments that differ only in H their own sizes, in place of one, moved some onsets by over 200 K, in several functionals alike. Growth counts as the film's where it's near its composition, the precursor doesn't go on depositing with its residues, and no one foreign solid stays favoured, with over one atom a nm² of its foreign elements on the face, through all the doses (in unlimited growth, the precursor's) of the last cycle, or of most of the last ones where they swing. One usually is after some dose, so a real film may be impure. Growth doesn't count as self-limited where a longer dose of the precursor, or of a co-reactant with Al or Zn, was found to raise the deposit steeply, to several layers. All four functionals put every checked deposition from a halide, a carbonyl or RuO4 too far uphill, by about half of its enthalpy's mean size, so a lack of growth, or etching, may be false even where they agree. This model missed our pass mark against published processes (70% of each outcome right, and temperatures within 50 K, better than guessing their median and 75% in order). So did an earlier version, whose cases guided its changes. It ran at its own doses, on flat faces, and is fitted to no case, but wasn't built blind to any. Growth counted, self-limited or not, at any temperature that the paper tried, unless one foreign solid stayed favoured. The figures are rev-vdW-DF2's. Its new cases are too few for a pass. Of 6 processes that grew the metal, it grew it in 3, but all of those are just old cases with one more dose. In 6 that grew an oxide or a nitride, it grew no metal, but nothing else either. For 7 precursors, its temperatures of decomposition were a mean 219 K from the published ones (42% of the absolute temperature; +162 K with its sign), or 120 K (23%; +40 K) if their carbon can become graphite, against 85 K for guessing their median. Many of the published ones are only upper bounds, and one is disputed. On the old cases, which are no test of the changes, it grew the metal in 19 of the 24 that did (RPBE in 4, and rev-vdW-DF2 in 2 if every adsorbate crowds every other), and wrongly in 3 of the 11 that didn't. It was off by 78 K (16%; +58 K) in 18 lowest reported temperatures of growth, against 47 K for guessing, and by 267 K (50%; +255 K) in 8 of decomposition, or 126 K (24%; +37 K) with graphite, against 86 K. Temperatures outside 50 to 650 °C count as those ends, and without graphite 9 of the 15 precursors didn't decompose below 650 °C. Most of the processes that grew the metal burn the ligands of Ru, Rh or Ir, and none confirms the model's growth from a chloride, or of a silicide or an aluminide. The model also missed our pass mark on published processes for Co, Cu, Ni, Pt, W and four nitrides, with no silicide or aluminide among them. They were listed beforehand, but the model was then changed after runs on closely related cycles, and a few weren't calculated. In rev-vdW-DF2 it grew the metal in 13 of 15 that did (7 if every adsorbate crowds every other, and 4 in RPBE), though two of those were only a Cu precursor's own decomposition. The count stayed at 13 until more of nitrogen's steps were added, which made it 14, but that came after these results had been seen, so the gain is no test. It grew the metal in just 2 of 12 more that had been set aside as poorer tests. It grew a conducting nitride in 2 of 10 that did, and only from 450 °C. Of 28 that gave an oxide, another nitride or nothing, it wrongly grew the conductor in 11 (4 with that crowding), and nothing in 14. With O₂ or O₃ as the only co-reactant, all 12 processes of Co, Cu, Ni and W really gave oxides, but it gave the metal in 7. It was off by a mean 122 K (23% of the absolute temperature; +89 K with its sign) in 11 lowest reported temperatures of growth, most of all on the nitrides, against 79 K for guessing their median. In 11 temperatures of decomposition, many only bounds and none on Cu or Ni, it was off by 264 K (51%; +264 K), or 135 K (26%; +84 K) with graphite, against 66 K. Those figures count as 650 °C the 2 that didn't grow below that, and the 7 that didn't decompose (1 with graphite)."], "members": [{"member": "C49-TiSi₂(021)", "note": "With shared crowding, 75 K. ", "RPBE": 0.0}, {"member": "C54-TiSi₂(111)", "note": "With shared crowding, 0 K. Up to 400 °C the film is etched as TiBr3 in only some functionals (400 °C in r²SCAN+rVV10), so that may be their error. Near or below the simulated amounts of Si*, DFT's layers rebuild the face or react, so their saturation is unsure, and a real face may go on reacting.", "r²SCAN+rVV10": 0.0, "optB88-vdW": 0.0, "RPBE": 0.0}, {"member": "C54-TiSi₂(131)", "note": "With shared crowding, 0 K. Up to 400 °C the film is etched as TiBr3 in only some functionals (400 °C in RPBE), so that may be their error. Near or below the simulated amounts of Si*, DFT's layers rebuild the face or react, so their saturation is unsure, and a real face may go on reacting.", "r²SCAN+rVV10": 0.0, "optB88-vdW": 0.0}, {"member": "TiSi(210)", "rev-vdW-DF2": 0.0, "r²SCAN+rVV10": 0.0, "optB88-vdW": 0.0, "RPBE": 0.0}]}]}